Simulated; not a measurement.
{"kind": "a ferroelectric domain wall in a random alloy", "material": "Al₀.₇₄₁Sc₀.₁₃₀B₀.₁₃₀N", "phase": "wurtzite (P6₃mc), whose non-polar parent has flat hexagonal layers. That phase is assumed, and needn't be the stable one, nor switch in practice", "condition": "on its own relaxed lattice", "wall": "180° wall on (10-10), the zigzag inversion boundary IDB*", "method": "Plane-wave PAW DFT at 0 K, with no applied field and no zero-point energy, in the DFT code, whose builds are named with the runs below. The main method is r²SCAN+rVV10, on whose forces the structures were relaxed. The periodic cell has 216 sites and two walls, and is 24 Å long. The learned potential PET-MAD proposed some starts and steps.", "no_result": "On relaxing in r²SCAN+rVV10, even a single domain didn't stay polar throughout. In its two polarities, 1 and 0 of its 54 rows went nearly halfway to reversing, or further.", "run_times": ["r²SCAN+rVV10 relaxation of the unit cell, with starts or steps proposed by the learned potential PET-MAD, and its Berry phases (4 atoms): 26 s on 8 vCPUs (AMD EPYC).", "r²SCAN+rVV10 relaxations and elastic bands of a clean wall in the DFT code, with starts or steps proposed by the learned potential PET-MAD (36 atoms): 259 s on 8 vCPUs (AMD EPYC).", "r²SCAN+rVV10 single points, with a search for lower electronic states (36 atoms): 39 s on 8 vCPUs (AMD EPYC).", "r²SCAN+rVV10 relaxations of the alloy's two single domains, in the DFT code, with starts or steps proposed by the learned potential PET-MAD (216 atoms): 533 s on 16 vCPUs (AMD EPYC)."]}